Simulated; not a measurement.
{"formula": "Ba2NiPo3O12", "space_group": "R-3m", "property": "magnetic ground state among collinear orders", "method": {"name": "r²SCAN", "program": "dft", "known_error": "On oxides and halides that come out as metals without a U in our tests, it told rightly whether a magnet has a net moment or is an antiferromagnet in 25 of 44, and gave moments to 32 of 38 that have no magnetic order."}, "notes": ["The moments are spins alone, and a site's is that within a sphere whose radius is about 0.4 of its atom's shortest bond.", "The values with spin–orbit coupling rest on a further run, with no atom moved and the spins started along c. All the others leave it out.", "Nearly all the compounds of Po from which the hull is built are copies of like elements' compounds, so a missing competing phase is likelier than usual.", "Plain r²SCAN's moments in the antiferromagnetic metals that we tested were about right where the measured ones are large, but 1 to 2 μB too high where those are about 2 μB or less. Plain r²SCAN also gives moments, small or large, to many metals that have no magnetic order.", "Without a U, r²SCAN can turn an insulating oxide or halide with moments into a metal."], "caution": "Some of these results are doubtful; see the notes after them.", "values": {"magnetic_order": "antiferromagnetic", "kind_of_order_is_decided_in_this_method": true, "net_moment_μB_per_formula_unit": 0.0, "site_moments_μB": {"Ni": [1.02, -1.02]}, "with_spin_orbit": {"sizes_of_spin_moments_μB": {"Ni": 1.01}}, "without_it_on_the_same_k_points": {"sizes_of_spin_moments_μB": {"Ni": 0.99}}, "list_of_orders": [{"order": "the ground state's order (spins opposed in 1/3 of the Ni–Ni pairs at 7.24 Å)", "energy_meV_per_magnetic_atom": -18.1}, {"order": "spins opposed in 2/3 of the Ni–Ni pairs at 7.24 Å (1.4 μB on Ni)", "energy_meV_per_magnetic_atom": -4.3}, {"order": "parallel spins (1.4 μB on Ni)", "energy_meV_per_magnetic_atom": 0}, {"order": "spins opposed in all of the Ni–Ni pairs at 7.24 Å (1.4 μB on Ni)", "energy_meV_per_magnetic_atom": 30}]}, "structure": {"cell": {"a": 7.592, "c": 17.338}, "sites": [["Ba", "6c", 0, 0, 0.3441], ["Ni", "3a", 0, 0, 0], ["Po", "9d", 0.5, 0, 0.5], ["O", "18h", 0.13, 0.87, 0.2068], ["O", "18h", 0.1263, 0.8737, 0.9451]], "relaxed_in": "r²SCAN", "starting_structure": "a guess, made by putting other elements into another crystal's structure, with its cell estimated from like compounds, by learned potentials and a fit to DFT's volumes"}, "ground_state": {"method": "r²SCAN", "program": "dft", "energy_above_hull_meV_per_atom": 163}, "notes_on_the_results": {"notes": ["By their coarse meshes of k-points, the list's energies can be several meV off.", "Spins are opposed in 1/3 of the Ni–Ni pairs at 7.25 Å and in 2/3 at 7.59 Å. The spins form alternating (101) layers, 6.1 Å apart.", "This is the lowest state found from five collinear starts. The list's distances and energies, per Ni, are from rougher runs with fewer k-points, on the structure relaxed from parallel spins. With the two compared states relaxed and with the full k-points, this state lies 22 meV per Ni below parallel spins. The list leaves out the state without moments, which lies at +401.", "In its magnetic order, a distortion strains the crystal by up to 0.5% and shifts atoms by up to 0.02 Å, which is averaged out in the structure that is given. Before that averaging, Ni has 6 O (4 at 1.90 and 2 at 1.94 Å)."]}}